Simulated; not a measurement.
{"series": "Paramagnetic Ge on a site of P, at the charge 0, with S = 1/2", "what_changes": "the host or the site, and with them perhaps the atom that holds the spin", "about": "These values are gathered from the members' own records, and the series may have further members that aren't given here. A pair of members is compared in the methods that have both. The methods disagree on it if two put it in opposite orders, each by more than any stated margin, and it's otherwise too close to tell if one is within that margin. Signs are counted likewise. A percentage is null where the mean size is within the margin. Agreement between methods doesn't show that they're right.", "quantities": [{"quantity": "the isotropic hyperfine coupling of ⁷³Ge, in MHz", "methods_and_checks": ["These are calculated by DFT in VASP, in HSE06, a dielectric-dependent PBE0, r²SCAN and PBEsol, all at HSE06's static structure, with no spin–orbit coupling. Even in the hybrids, a small isotropic part can be off by tens of per cent or more for that reason, as each record's tests on radicals show. Each cell has one k-point. For the same spin density a coupling goes as 1/S. Against measured couplings, HSE06's median error in size was 7% for nuclei other than transition-metal guests' own, which passed our check, and 39% for those, which missed it: d³ and d⁵ ions were too small, and the d⁷ and d⁸ ions of Co, Ni and Cu too large."], "members": [{"member": "Ge_P(0) in zinc-blende GaP", "note": "its one k-point may be rough", "HSE06": 7.52, "DD-PBE0": 5.87, "PBEsol": 0.47}, {"member": "Ge_P(0) in zinc-blende InP", "note": "its one k-point may be rough", "HSE06": 8.19, "DD-PBE0": 6.71, "PBEsol": 0.97}]}, {"quantity": "the net spin in the space that is nearer to the guest than to any other atom, in electrons", "methods_and_checks": ["These are calculated by DFT in VASP, in HSE06, a dielectric-dependent PBE0, r²SCAN and PBEsol, all at HSE06's static structure, with no spin–orbit coupling. Even in the hybrids, a small isotropic part can be off by tens of per cent or more for that reason, as each record's tests on radicals show. Each cell has one k-point. For the same spin density a coupling goes as 1/S. Against measured couplings, HSE06's median error in size was 7% for nuclei other than transition-metal guests' own, which passed our check, and 39% for those, which missed it: d³ and d⁵ ions were too small, and the d⁷ and d⁸ ions of Co, Ni and Cu too large."], "members": [{"member": "Ge_P(0) in zinc-blende GaP", "note": "its one k-point may be rough", "HSE06": 0.263, "DD-PBE0": 0.217, "r²SCAN": 0.215, "PBEsol": 0.162}, {"member": "Ge_P(0) in zinc-blende InP", "note": "its one k-point may be rough", "HSE06": 0.323, "DD-PBE0": 0.267, "r²SCAN": 0.27, "PBEsol": 0.196}], "agreement": {"margin": 0.02, "all methods": {"on_each_member's_sign": {"agree": 2, "disagree": 0}, "on_each_pair's_order": {"agree": 1, "disagree": 0}}, "DD-PBE0 against HSE06": {"on_each_member's_sign": {"agree": 2, "disagree": 0}, "on_each_pair's_order": {"agree": 1, "disagree": 0}, "mean_difference": -0.051, "mean_absolute_difference_as_percent_of_the_mean_size": 17.4, "mean_absolute_difference_in_changes_between_members_as_percent_of_their_mean_size": 16.7}, "r²SCAN against HSE06": {"on_each_member's_sign": {"agree": 2, "disagree": 0}, "on_each_pair's_order": {"agree": 1, "disagree": 0}, "mean_difference": -0.0505, "mean_absolute_difference_as_percent_of_the_mean_size": 17.2, "mean_absolute_difference_in_changes_between_members_as_percent_of_their_mean_size": 8.3}, "PBEsol against HSE06": {"on_each_member's_sign": {"agree": 2, "disagree": 0}, "on_each_pair's_order": {"agree": 1, "disagree": 0}, "mean_difference": -0.114, "mean_absolute_difference_as_percent_of_the_mean_size": 38.9, "mean_absolute_difference_in_changes_between_members_as_percent_of_their_mean_size": 43.3}}}]}